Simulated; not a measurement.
{"formula": "Sr3In2(SeO3)6", "space_group": "R-3c", "property": "effective masses", "method": {"name": "r²SCAN without spin–orbit coupling or phonons, as the bare bands' conductivity masses, averaged over each edge's carriers at 300 K", "program": "The DFT code and BoltzTraP2 26.3.1", "known_error": "We have no test on bands as narrow as its holes', whose masses depend strongly on the functional, and whose real carriers often hop as small polarons, while in our tests the electrons' masses of 12 semiconductors were 8% off HSE06's."}, "notes": ["A carrier's mass is the harmonic mean over directions.", "The distance to the next band is the least at one k-point, among the states within 0.1 eV of the edge.", "A density-of-states mass gives the effective density of states at 300 K, and can lie under the conductivity mass where a band isn't parabolic.", "Coordinates of k are in the reciprocal axes of the conventional cell.", "The remaining notes are on the crystal's structure and ground state.", "The gap in r²SCAN is typically 20 to 30% too narrow, by our tests."], "caution": "Some of these results are doubtful; see the notes after them.", "values": {"electron_mass_mₑ": 1.6, "electron_masses_by_direction_mₑ": {"in the ab plane": 1.3, "along c": 2.5}, "electron_density_of_states_mass_mₑ": 2.2, "effective_density_of_conduction_states_at_300_K_per_cm3": 8.4e+19, "conduction_bottom_at": "zone-boundary point k = (0, 0, 1.5)", "distance_to_the_next_conduction_band_eV": 0.0, "hole_mass_mₑ": 36, "hole_masses_by_direction_mₑ": {"in the ab plane": 42, "along c": 28}, "hole_density_of_states_mass_mₑ": 21, "effective_density_of_valence_states_at_300_K_per_cm3": 2.4e+21, "valence_top_at": "zone-boundary point k = (0, 0.5, 1)", "distance_to_the_next_valence_band_eV": 0.0}, "structure": {"cell": {"a": 8.906, "c": 41.108}, "sites": [["Sr", "18e", 0.4134, 0, 0.25], ["In", "6a", 0, 0, 0.25], ["In", "6b", 0, 0, 0], ["Se", "36f", 0.0075, 0.2927, 0.803], ["O", "36f", 0.0526, 0.2112, 0.0321], ["O", "36f", 0.0669, 0.2429, 0.3903], ["O", "36f", 0.1013, 0.2236, 0.2179]], "relaxed_in": "r²SCAN", "starting_structure": "a guess, made by putting other elements into another crystal's structure, and relaxing or resizing it with learned potentials"}, "ground_state": {"method": "r²SCAN", "program": "dft", "energy_above_hull_meV_per_atom": 0, "magnetic_order": "none"}, "notes_on_the_results": {"notes": ["Two bands meet at the conduction bottom, to within 5 meV.", "HSE06 puts the valence top at Γ, so the holes' masses may differ from these."]}, "run_times": {"this_property": ["r²SCAN single point with band energies, 5 runs (58 atoms, 16 k-points): from 13 s (bands at 10 k-points) to 4.3 min (bands at 320 k-points) on 16 vCPUs, summing to 11 min.", "BoltzTraP2, band interpolation and Boltzmann transport (58 atoms, 12 bands, 120 irreducible k-points): 4 s on 4 vCPUs (AMD EPYC).", "Together these used 3.0 vCPU-hours."]}}